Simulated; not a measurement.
{"formula": "Ba2Ti4O9F2", "space_group": "C2/m", "property": "phonon spectrum", "method": {"name": "harmonic phonons by finite displacements in r²SCAN", "program": "The DFT code for the forces and phonopy 4.13 for the interpolation, with our own scripts for the force constants and sums", "known_error": "In our tests of r²SCAN on insulators without moments, the highest optical frequency at Γ, without any longitudinal shift, was typically 1.3% from the measured one (91 crystals) and the entropy at 298 K 1.2% (62), with nine in ten within about 6 and 4%, but one soft polar mode was 30% too low."}, "notes": ["The force constants are from frozen waves at 6 distinct wavevectors, on a superlattice that is at least 7 Å across.", "The LO–TO splitting is from Born charges and ε∞ found by perturbation theory with r²SCAN.", "The optical frequencies at Γ are without the shift of the longitudinal modes.", "On a superlattice under 10 Å across the displacements may be off by 5% or more, since it has few of the long waves on which they rest.", "The sums over the modes are given whether or not the crystal survives to each temperature, and leave out anharmonicity and thermal expansion.", "An instability between the calculated wavevectors could be missed, as could a weak one to a uniform strain.", "The Debye temperature is that of a Debye spectrum with the same mean frequency, and can lie far from the usual one, which rests on the sound waves.", "The dispersion's lines are in the reciprocal axes of the conventional cell, and run from Γ up to the wave that doubles the primitive cell. A point with * is interpolated, which is least sure for the lowest branches, and can make a real mode imaginary. At ζ = 0 the longitudinal modes have their shift for that direction. On a superlattice under 10 Å across, a low mode with * can be off by half or more, as one was in our test of HfVGe.", "Wavevectors q are in the reciprocal axes of the conventional cell.", "The remaining notes are on the crystal's structure and ground state.", "The gap in r²SCAN is typically 20 to 30% too narrow, by our tests."], "structure": {"cell": {"a": 14.779, "b": 3.906, "c": 10.372, "beta": 133.64}, "sites": [["Ba", "4i", 0.4267, 0, 0.1461], ["Ti", "4i", 0.1182, 0, 0.5467], ["Ti", "4i", 0.1665, 0, 0.2333], ["O", "2a", 0, 0, 0], ["O", "4i", 0.0618, 0, 0.6602], ["O", "4i", 0.1194, 0, 0.35], ["O", "4i", 0.3045, 0, 0.7565], ["O", "4i", 0.3536, 0, 0.4359], ["F", "4i", 0.2154, 0, 0.0759]], "relaxed_in": "r²SCAN", "starting_structure": "a guess, made by putting other elements into another crystal's structure, and relaxing or resizing it with learned potentials"}, "values": {"has_imaginary_modes": false, "highest_frequency_cm-1": 910, "optical_frequencies_at_gamma_cm-1": [84, 84, 104, 106, 111, 120, 121, 139, 166, 175, 184, 188, 228, 229, 240, 241, 251, 251, 252, 258, 266, 281, 283, 294, 297, 300, 310, 312, 330, 358, 358, 369, 381, 411, 424, 434, 461, 473, 499, 522, 543, 548, 550, 554, 684, 703, 787, 865], "highest_longitudinal_frequency_at_gamma_cm-1": 910, "frequencies_at_zone_boundary_cm-1": {"q = (1, 0, 0)": [60, 73, 80, 89, 102, 102, 106, 107, 120, 141, 151, 162, 166, 197, 211, 215, 228, 236, 243, 248, 250, 258, 266, 268, 270, 280, 289, 294, 305, 306, 310, 352, 354, 381, 386, 396, 399, 422, 441, 472, 473, 488, 539, 546, 552, 592, 626, 678, 775, 821, 854], "q = (0, 0, 1/2)": [64, 68, 80, 81, 90, 92, 95, 118, 131, 142, 153, 161, 164, 165, 183, 201, 217, 229, 235, 244, 253, 258, 265, 268, 284, 298, 298, 298, 307, 311, 317, 360, 366, 371, 390, 397, 407, 424, 458, 471, 472, 483, 535, 542, 550, 554, 668, 717, 751, 798, 858], "q = (1, 0, 1/2)": [65, 68, 74, 74, 86, 94, 109, 120, 131, 133, 147, 169, 182, 184, 190, 223, 227, 237, 243, 243, 256, 261, 263, 268, 273, 285, 296, 306, 307, 313, 323, 339, 353, 361, 390, 391, 426, 432, 472, 476, 477, 492, 507, 541, 551, 573, 665, 687, 727, 810, 902], "q = (1/2, 1/2, 0)": [74, 75, 80, 88, 123, 134, 141, 156, 165, 171, 173, 182, 186, 220, 221, 234, 246, 249, 249, 262, 266, 278, 285, 290, 295, 303, 334, 341, 348, 357, 367, 386, 392, 395, 405, 412, 450, 452, 486, 488, 503, 519, 523, 549, 606, 611, 651, 724, 756, 813, 829], "q = (1/2, 1/2, 1/2)": [76, 77, 82, 83, 121, 126, 149, 151, 164, 174, 175, 191, 200, 202, 219, 225, 240, 245, 250, 263, 277, 277, 284, 286, 296, 315, 328, 339, 358, 359, 370, 391, 393, 397, 403, 414, 449, 452, 467, 472, 517, 526, 528, 551, 606, 608, 656, 729, 743, 823, 824]}, "dispersion_cm-1": {"(ζ, 0, 0)": {"ζ = 0": [0, 0, 0, 84, 84, 105, 106, 111, 120, 121, 139, 166, 184, 188, 195, 229, 232, 240, 241, 251, 252, 253, 258, 266, 281, 294, 297, 300, 310, 312, 327, 330, 358, 362, 381, 411, 424, 434, 461, 473, 499, 518, 542, 543, 548, 550, 656, 684, 754, 787, 873], "ζ = 1/2*": [47, 62, 71, 81, 91, 104, 105, 119, 121, 141, 144, 150, 175, 199, 204, 210, 229, 230, 238, 245, 253, 255, 262, 263, 273, 284, 290, 307, 311, 311, 332, 346, 360, 374, 375, 402, 411, 427, 471, 475, 478, 496, 541, 544, 550, 564, 642, 682, 769, 801, 863], "ζ = 1": [60, 73, 80, 89, 102, 102, 106, 107, 120, 141, 151, 162, 166, 197, 211, 215, 228, 236, 243, 248, 250, 258, 266, 268, 270, 280, 289, 294, 305, 306, 310, 352, 354, 381, 386, 396, 399, 422, 441, 472, 473, 488, 539, 546, 552, 592, 626, 678, 775, 821, 854]}, "(0, ζ, 0)": {"ζ = 0": [0, 0, 0, 84, 84, 104, 106, 111, 120, 121, 166, 174, 175, 184, 188, 228, 239, 240, 251, 251, 252, 258, 263, 281, 283, 294, 297, 300, 310, 311, 330, 358, 358, 369, 379, 381, 424, 434, 461, 473, 499, 522, 541, 548, 550, 554, 684, 703, 723, 787, 865], "ζ = 1/2*": [77, 79, 80, 82, 124, 136, 137, 154, 166, 171, 179, 179, 202, 207, 222, 224, 243, 251, 253, 259, 269, 277, 282, 286, 290, 322, 335, 336, 348, 356, 369, 392, 394, 400, 401, 417, 447, 457, 460, 479, 507, 519, 535, 549, 605, 611, 650, 724, 756, 816, 828], "ζ = 1": [60, 73, 80, 89, 102, 102, 106, 107, 120, 141, 151, 162, 166, 197, 211, 215, 228, 236, 243, 248, 250, 258, 266, 268, 270, 280, 289, 294, 305, 306, 310, 352, 354, 381, 386, 396, 399, 422, 441, 472, 473, 488, 539, 546, 552, 592, 626, 678, 775, 821, 854]}, "(0, 0, ζ)": {"ζ = 0": [0, 0, 0, 84, 84, 106, 106, 111, 121, 133, 139, 166, 176, 184, 188, 228, 229, 240, 241, 251, 252, 257, 258, 266, 282, 294, 296, 300, 310, 312, 326, 330, 358, 360, 381, 411, 424, 433, 440, 461, 473, 499, 542, 543, 548, 550, 684, 701, 754, 787, 870], "ζ = 1/4*": [35, 47, 61, 85, 86, 95, 101, 119, 124, 135, 144, 153, 175, 181, 187, 221, 226, 231, 232, 247, 253, 254, 263, 267, 283, 293, 296, 304, 309, 312, 322, 343, 362, 368, 383, 409, 412, 429, 449, 465, 473, 492, 538, 542, 549, 553, 674, 710, 753, 793, 865], "ζ = 1/2": [64, 68, 80, 81, 90, 92, 95, 118, 131, 142, 153, 161, 164, 165, 183, 201, 217, 229, 235, 244, 253, 258, 265, 268, 284, 298, 298, 298, 307, 311, 317, 360, 366, 371, 390, 397, 407, 424, 458, 471, 472, 483, 535, 542, 550, 554, 668, 717, 751, 798, 858]}}, "density_of_states": {"bin_width_cm-1": 50, "percent_of_modes": [0, 8, 8, 9, 11, 14, 8, 9, 6, 6, 5, 3, 1, 3, 2, 2, 3, 1, 0]}, "mean_frequency_cm-1": 340, "mean_frequency_by_element_cm-1": {"Ba": 106, "Ti": 310, "O": 421, "F": 265}, "debye_temperature_of_the_mean_frequency_K": 651, "widest_gap_cm-1": 13, "branch_groups": [{"branches": 46, "range_cm-1": [0, 613], "kinetic_energy_percent": {"O": 49, "Ti": 25, "Ba": 13, "F": 13}}, {"branches": 3, "range_cm-1": [626, 776], "kinetic_energy_percent": {"O": 87, "Ti": 12}}, {"branches": 2, "range_cm-1": [787, 910], "kinetic_energy_percent": {"O": 87, "Ti": 12}}], "zero_point_energy_meV_per_atom": 63.2, "vibrational_free_energy_meV_per_atom": {"50 K": 63, "100 K": 61, "200 K": 52, "298 K": 35, "600 K": -55, "1000 K": -229}, "vibrational_entropy_J_per_K_mol_atoms": {"50 K": 1.3, "100 K": 4.9, "200 K": 13.2, "298 K": 20.3, "600 K": 35.5, "1000 K": 47.7}, "isochoric_heat_capacity_J_per_K_mol_atoms": {"50 K": 2.9, "100 K": 8.2, "200 K": 15.8, "298 K": 19.6, "600 K": 23.3, "1000 K": 24.3}, "isochoric_specific_heat_at_298_K_J_per_g_K": 0.513, "mean_on_site_force_constant_N_per_m": {"Ba": 114, "Ti": 352, "O": 201, "F": 85}, "rms_displacement_along_one_axis_at_298_K_Å": {"Ba": 0.083, "Ti": 0.069, "O": 0.08, "F": 0.092}, "rms_displacement_along_one_axis_at_0_K_Å": {"Ba": 0.037, "Ti": 0.04, "O": 0.056, "F": 0.061}, "rms_displacement_by_axis_at_298_K_Å": {"Ba": {"a": 0.088, "b": 0.07, "c": 0.091}, "Ti": {"a": 0.066, "b": 0.071, "c": 0.067}, "O": {"a": 0.081, "b": 0.081, "c": 0.083}, "F": {"a": 0.09, "b": 0.093, "c": 0.088}}}, "ground_state": {"method": "r²SCAN", "program": "dft", "energy_above_hull_meV_per_atom": 2, "magnetic_order": "none"}, "notes_on_the_results": {"notes": ["The zone's boundary is listed only where a wave doubles the cell. The softest mode there has 76% of its kinetic energy on Ba and 18% on Ti, and moves the atoms mostly along c. Ba moves furthest."]}, "run_times": {"this_property": ["r²SCAN single point (17 atoms, 96 k-points): 18 s on 4 vCPUs (AMD EPYC).", "r²SCAN single point, 146 runs: from 10 s (17 atoms, 96 k-points) to 30 s (34 atoms, 48 k-points) on 16 vCPUs, summing to 51 min.", "r²SCAN DFPT permittivity and Born charges with their ground state (17 atoms, 48 k-points, further k-points of its own for the field's response): 14 s on 16 vCPUs (AMD EPYC).", "phonopy, phonon spectrum and thermal properties from given force constants (17 atoms): 8 s on 4 vCPUs (AMD EPYC).", "phonopy, phonon density of states from given force constants (17 atoms): 4 s on 4 vCPUs (AMD EPYC).", "phonopy, phonon dispersion from given force constants (17 atoms): 2 s on 4 vCPUs (AMD EPYC).", "Together these used 14 vCPU-hours."]}}